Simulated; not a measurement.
{"property": "how strain changes a point defect's energies", "host": "anatase TiO2", "formula": "TiO2", "defect": "F on a site of O", "symbol": "F_O", "method": "Plane-wave PAW DFT, in a supercell of 162 sites with one k-point away from Γ, Gaussian smearing of 0.01 eV and no symmetry, at 0 K and without vibrations, dispersion or spin–orbit coupling. Each charge starts from its own lowest site, structure and spin, which a search of many sites, rebonded shapes and random moves had found in r²SCAN and HSE06, without strain and with an older build. HSE06 relaxed the atoms to 0.005 eV/Å without strain, and to 0.01 at each strain of the series. DD-r²SCAN and r²SCAN each moved the atoms again, without strain. Each method has its own lattice and elastic constants, and its cutoff's middle is 510 eV in HSE06, 570 eV in DD-r²SCAN and 570 eV in r²SCAN. DD-r²SCAN is a dielectric-dependent global hybrid on r²SCAN, whose 16.6% of exact exchange is the inverse of r²SCAN's optical permittivity. Each relaxed cell was searched for lower electronic states. A strained one starts from the unstrained structure and magnetic order, so another form may come lower under strain. Dipoles come from the stress less the perfect supercell's, averaged over the defect's own symmetry. Charged formation energies have Kumagai and Oba's correction, with r²SCAN's static permittivity and its slope in the strain. Their dipoles take the band edge's own slope, in place of the program's estimated offset.", "known_error": "Against measurements, and as a share of their mean size, HSE06 missed the volumes of 12 dopants in Si, Ge, GaAs and diamond by 20% on average, the pressure shifts of 16 levels in Si, Ge, GaAs and InP by 19%, and the traceless dipoles of 6 defects in Si and diamond by 26%, with every clear sign right. Most of those levels' shifts are largely the band's own. No other host was checked, and so no oxide or nitride.", "definitions": "Strain and stress are positive in tension. The conventional cell's a lies along x and its b in the plane of x and y, and tensors are listed as xx, yy, zz, yz, xz and xy. The elastic dipole is minus the formation energy's slope in the strain, with the atoms' chemical potentials fixed. The relaxation volume is that energy's slope in the pressure, where 1 Å³ is 6.24 meV/GPa. It's the crystal's change of volume at a fixed number of sites. An atom's listed neighbours are only its nearest, and may leave out bonds that are over about a tenth longer. A charged defect's values depend on where its electrons go, and have the Fermi level tied to the valence band's top unless they name the conduction band. Where a strain splits either edge, dipoles and slopes take its mean, while the series takes the highest valence state and the lowest conduction one. Under biaxial strain the crystal is a film on the named plane with a free face, and under uniaxial stress a bar along the named direction with free sides, both by linear elasticity. Slopes are for the printed orientation under each equivalent plane or direction. The series takes at each sign the one that lowers the energy most, as if the defect could turn. The values hold only for the printed form and its copies under the host's symmetry. Any form on an unlike site or along an unlike bond wasn't strained, though it can lie close in energy and have slopes of the other sign.", "notes": ["This host's static permittivity grows quickly under tension, and its inverse is extrapolated linearly, so charged states' values there are less sure."], "host_crystal": {"space_group": "I4_1/amd", "a_b_c_Å": {"HSE06": [3.759, 3.759, 9.586], "DD-r²SCAN": [3.758, 3.758, 9.541], "r²SCAN": [3.777, 3.777, 9.581]}, "volume_per_atom_Å3": {"HSE06": 11.29, "DD-r²SCAN": 11.23, "r²SCAN": 11.39}, "bulk_modulus_GPa": {"HSE06": 201, "DD-r²SCAN": 204, "r²SCAN": 189}, "elastic_constants_in_HSE06_GPa": {"C11": 371, "C12": 164, "C13": 159, "C33": 227, "C44": 53, "C66": 67}, "band_gap_eV": {"HSE06": 3.71, "DD-r²SCAN": 4.0, "r²SCAN": 2.52}, "gap_under_pressure_meV_per_GPa": {"HSE06": -1.3, "DD-r²SCAN": -1.5, "r²SCAN": -3.4}, "dipole_to_add_per_unit_charge_for_the_conduction_band_in_HSE06_eV": [3.4, 3.4, -2.6, 0.0, 0.0, 0.0]}, "states": [{"charge": 1, "net_spin_μB": 0, "structure_in_HSE06": {"point_group_within_0.1_Å": "mm2", "in_words": "One F has 3 Ti at 2.06 to 2.21 Å and 2 O at 2.44 to 2.45 Å, and lies on a site of O, which in the perfect crystal has 3 neighbours at a mean 1.94 Å.", "nearest_atoms_Å": ["F 0.00 0.00 0.00", "Ti -2.03 0.01 0.33", "Ti 2.03 0.00 0.33", "Ti 0.00 0.00 -2.21", "O 1.84 0.00 -1.61", "O -1.84 0.00 -1.61"]}, "Bader_charges_and_volumes_in_HSE06": "F -0.79 e and 12.5 Å³; the perfect host's O -1.23 e and 13.6 Å³; the perfect host's Ti +2.45 e and 6.8 Å³", "elastic_dipole_eV": {"HSE06": [3.0, 2.3, 2.8, 0.0, 0.0, 0.0], "DD-r²SCAN": [2.7, 2.1, 2.6, 0.0, 0.0, 0.0], "r²SCAN": [2.7, 2.1, 2.6, 0.0, 0.0, 0.0]}, "relaxation_volume_Å3": {"HSE06": 2.2, "DD-r²SCAN": 2.0, "r²SCAN": 2.1}, "relaxation_volume_with_the_Fermi_level_at_the_conduction_band_Å3": {"HSE06": 1.9, "DD-r²SCAN": 1.7, "r²SCAN": 1.6}, "slopes_of_the_formation_energy": {"meV_per_%_of_biaxial_strain": {"(0 0 1)": {"HSE06": -14, "DD-r²SCAN": -11, "r²SCAN": -11}}, "meV_per_%_of_strain_under_uniaxial_stress": {"[1 0 0]": {"HSE06": -10, "DD-r²SCAN": -8, "r²SCAN": -8}, "[0 1 0]": {"HSE06": -1, "DD-r²SCAN": -1, "r²SCAN": -1}}}}], "agreement_of_the_methods": "Each of the defect's volumes and slopes has 3 methods. Of the 4 that aren't close to zero, they agree on every sign, and their range is a median 19% of the largest size.", "series_in_HSE06": {"hydrostatic_pressure": {"volume_change_%": [-1.5, 0.0, 1.5], "pressure_GPa": [3.09, 0.0, -2.93], "band_gap_eV": [3.703, 3.708, 3.711], "charge_+1": {"change_in_formation_energy_meV": [40, 0, -42], "the_same_at_the_conduction_band_meV": [35, 0, -39], "mean_distance_from_F_to_its_3_nearest_Ti_Å": [2.096, 2.109, 2.122]}}, "biaxial_strain_on_(0 0 1)": {"strain_%": [-2.0, -1.0, 0.0, 1.0, 2.0], "stress_GPa": [-6.25, -3.12, 0.0, 3.17, 6.36], "volume_change_per_unit_strain": 0.6, "band_gap_eV": [3.934, 3.819, 3.708, 3.61, 3.522], "rise_of_the_valence_top_beyond_its_mean_slope_meV": [-16, -7, 0, -5, -17], "charge_+1": {"change_in_formation_energy_meV": [4, 5, 0, -20, -57], "the_same_at_the_conduction_band_meV": [230, 116, 0, -118, -243], "mean_distance_from_F_to_its_3_nearest_Ti_Å": [2.094, 2.101, 2.109, 2.119, 2.129]}}, "uniaxial_stress_along_[1 0 0]_unless_another_is_named": {"strain_%": [-1.0, 0.0, 1.0], "stress_GPa": [-2.52, 0.0, 2.47], "volume_change_per_unit_strain": 0.24, "band_gap_eV": [3.755, 3.708, 3.671], "rise_of_the_valence_top_beyond_its_mean_slope_meV": [-5, 0, -3], "charge_+1": {"direction": ["[0 1 0]", null, "[1 0 0]"], "change_in_formation_energy_meV": [-2, 0, -13], "the_same_at_the_conduction_band_meV": [45, 0, -50], "mean_distance_from_F_to_its_3_nearest_Ti_Å": [2.108, 2.109, 2.115]}}}, "run_times": ["HSE06 relaxation and search for lower states of the perfect supercell, in the DFT code (162 atoms): 39 s on one H200.", "HSE06 relaxation and search for lower states, in the DFT code (162 atoms): 41 s on one H200.", "HSE06 relaxations and searches for lower states under strain of the perfect supercell, in the DFT code, 3 runs (162 atoms): 61 to 113 s each on one H200.", "HSE06 relaxations and searches for lower states under strain of the perfect supercell, in the DFT code (162 atoms): 71 s on one H100.", "HSE06 relaxations and searches for lower states under strain, in the DFT code (162 atoms): 245 s on one H200.", "DD-r²SCAN relaxation and search for lower states of the perfect supercell, in the DFT code (162 atoms): 51 s on one H200.", "DD-r²SCAN relaxation and search for lower states, in the DFT code (162 atoms): 53 s on one H200.", "r²SCAN relaxation and search for lower states of the perfect supercell, in the DFT code (162 atoms): 199 s on 8 vCPUs (AMD EPYC).", "r²SCAN relaxation and search for lower states, in the DFT code (162 atoms): 330 s on 8 vCPUs (AMD EPYC)."]}